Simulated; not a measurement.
{"formula": "FrRbO2", "space_group": "C2/c", "property": "band gap", "method": {"name": "HSE06, without phonons or spin–orbit coupling, but for the values that name the coupling", "program": "dft", "known_error": "In our tests on 150 semiconductors to which it gave 1 to 4 eV, HSE06 missed the measured gap by 0.3 eV on average, and was up to about 1 eV too narrow in ionic ones."}, "notes": ["The change that spin–orbit coupling makes to the gap is from HSE06 made self-consistent with it.", "The remaining notes are on the crystal's structure and ground state.", "Nearly all the compounds of Fr from which the hull is built are copies of like elements' compounds, so a missing competing phase is likelier than usual."], "values": {"band_gap_eV": 3.02, "gap_type": "direct", "valence_top_at": "Γ", "conduction_bottom_at": "Γ", "least_direct_gap_eV": 3.02, "band_gap_with_spin_orbit_eV": 2.99, "least_direct_gap_with_spin_orbit_eV": 2.99}, "structure": {"cell": {"a": 7.421, "b": 7.564, "c": 7.086, "beta": 97.88}, "sites": [["Fr", "4e", 0, 0.1034, 0.25], ["Rb", "4e", 0, 0.5875, 0.25], ["O", "8f", 0.2376, 0.1698, 0.9374]], "relaxed_in": "r²SCAN+rVV10", "starting_structure": "a guess, made by putting other elements into another crystal's structure, with its cell estimated from like compounds, by learned potentials and a fit to DFT's volumes"}, "ground_state": {"method": "r²SCAN+rVV10", "program": "dft", "energy_above_hull_meV_per_atom": 23, "band_gap_eV": 1.93, "band_gap_with_spin_orbit_eV": 1.92, "magnetic_order": "none"}, "run_times": {"this_property": ["HSE06 single point with band energies (8 atoms, 48 k-points, bands at 2 k-points): 16 s on 16 vCPUs (Intel Xeon).", "HSE06 single point (8 atoms, 30 k-points): 6 s on 16 vCPUs (AMD EPYC).", "HSE06+SOC single point (8 atoms, 30 k-points): 28 min on 16 vCPUs (Intel Xeon).", "Together these used 7.6 vCPU-hours."]}}